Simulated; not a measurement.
{"formula": "AgAsOF4", "space_group": "P2_1/c", "property": "effective masses", "method": {"name": "r²SCAN without spin–orbit coupling or phonons, as the bare bands' conductivity masses, averaged over each edge's carriers at 300 K", "program": "The DFT code and BoltzTraP2 26.3.1", "known_error": "We have no test on bands as narrow as its holes', whose masses depend strongly on the functional, and whose real carriers often hop as small polarons, while in our tests the electrons' masses of 12 semiconductors were 8% off HSE06's."}, "notes": ["A carrier's mass is the harmonic mean over directions.", "The distance to the next band is the least at one k-point, among the states within 0.1 eV of the edge.", "Values are capped at 50 mₑ. A heavier mass is only rough, and the interpolation's noise can make it far too light.", "The remaining notes are on the crystal's structure and ground state.", "r²SCAN puts Cu's and Ag's filled d levels too high, so such a compound's gap is typically 1 to 2 eV too narrow, and can close."], "values": {"electron_mass_mₑ": 0.51, "electron_masses_by_direction_mₑ": {"along b": 0.49, "at 11° from [101]": 0.51, "at 21° from a": 0.53}, "electron_density_of_states_mass_mₑ": 0.5, "effective_density_of_conduction_states_at_300_K_per_cm3": 9e+18, "conduction_bottom_at": "Γ", "distance_to_the_next_conduction_band_eV": 0.85, "hole_mass_mₑ": 9.7, "hole_masses_by_direction_mₑ": {"along b": 5.2, "along a": 10, "normal to the ab plane": "over 50"}, "hole_density_of_states_mass_mₑ": 12, "effective_density_of_valence_states_at_300_K_per_cm3": 1e+21, "valence_top_at": "Γ", "distance_to_the_next_valence_band_eV": 0.0}, "structure": {"cell": {"a": 4.94, "b": 6.073, "c": 12.44, "beta": 102.05}, "sites": [["Ag", "4e", 0.121, 0.1441, 0.1387], ["As", "4e", 0.4553, 0.1316, 0.4097], ["O", "4e", 0.3458, 0.1105, 0.5393], ["F", "4e", 0.1716, 0.5262, 0.837], ["F", "4e", 0.2499, 0.1363, 0.8694], ["F", "4e", 0.2693, 0.6861, 0.5356], ["F", "4e", 0.423, 0.6345, 0.2121]], "relaxed_in": "r²SCAN", "starting_structure": "a guess, made by putting other elements into another crystal's structure, and relaxing or resizing it with learned potentials"}, "ground_state": {"method": "r²SCAN", "program": "dft", "energy_above_hull_meV_per_atom": 0, "magnetic_order": "none"}, "notes_on_the_results": {"notes": ["Holes, whose edge lies at Γ: 5.16 mₑ along b, 10.1 along a and 60 normal to the ab plane, with a harmonic mean of 9.71. Their density-of-states mass, with all bands and valleys, is 11.9 mₑ. At the edge's own wavevector, the next band lies 0.06 eV lower. Among the states within 0.1 eV of the edge, that vertical distance falls to zero."]}, "run_times": {"this_property": ["r²SCAN single point with band energies, 6 runs (28 atoms, 30 k-points): from 5 s (bands at 12 k-points) to 51 s (bands at 320 k-points) on 16 vCPUs (AMD EPYC), summing to 3.1 min.", "BoltzTraP2, band interpolation and Boltzmann transport (28 atoms, 8 bands, 587 irreducible k-points): 24 s on 4 vCPUs (AMD EPYC).", "Together these used 51 vCPU-minutes."]}}